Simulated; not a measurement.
{"material": "C2/m TaTe₂(20-1) on R-3 ScCl₃(0001)", "family": "metals on semiconductors and insulators", "design": {"substrate": "ScCl3", "film": "TaTe2", "fit": 1}, "method": "One abrupt interface between two stoichiometric slabs in vacuum, at 0 K, with the film strained to the substrate. Indices are on the axes of each space group's standard setting. Each crystal was relaxed beforehand in r²SCAN+rVV10 in VASP. The learned potential PET-MAD ranked its faces and endings, and with D3 chose the arrangement, and but for magnetic metals and some other magnets set the film's thinning and inner displacements and each slab's far face, which DFT holds as they are. r²SCAN+rVV10 in our DFT code (PAW, 480 eV, dipole correction) relaxed up to 6 Å on each side of the interface, and the same atoms of each slab alone, for up to three pairs of endings. The values are those of the pair with the highest work of separation less the cost of its two cuts, which is the potential's less what the bare slabs gain in DFT. Band edges are those of the unstrained bulk crystals in HSE06, plus any spin–orbit shift from r²SCAN in VASP, lined up by the atoms' potentials in each slab's middle, and followed to the interface along any field there.", "check_against_measurements": {"summary": "The barriers were compared with published measurements on 249 pairs, whatever face was measured and with a pair's two barriers related by its measured gap, and were 0.45 eV off for electrons and 0.53 for holes (root mean square), with the largest misses on wide gaps. Their differences between two substrates under one metal beat predicting none, though for electrons only narrowly without the gaps of over 5 eV, but those between two metals on one substrate didn't: they were 0.44 eV off against 0.38, though 70% of those measured at 0.2 eV or more had the right sign. The works were compared with those of 62 pairs, mostly from liquid drops on ceramics or glass and then raised by 28% (the median by which the solid metals' calculated surface energies exceed their liquids' measured surface tensions), and were 0.76 J/m² too high on average, most of all on nitrides, SiC and diamond, and their differences were worse than predicting none (1.04 against 0.54 J/m²). The dipole is unchecked. Where two metals' barriers were calculated to differ by 0.65 eV or more, the measured difference was typically a third of that, so a ranking of metals is the calculation's, and may not hold in real contacts. The 25 electron barriers that were calculated at 0.6 eV or less, with 1.5 eV or more for holes, were 0.5 eV too low on average. About a fifth of the library was added after this comparison: most of its magnets, ordered alloys and semimetals, every crystal of over 24 atoms, and those with Pr, Nd or a noble gas. Eleven electron barriers with those metals, seven of them Cr's, were then 0.77 eV off, or 0.43 without Cr on BN, which was 2.2 eV too low. Three more were stopped unfinished.", "properties": {"electron barrier": {"bar": "missed, with an error in a change of substrate of 0.63 eV, against a bar of 0.40 and 1.31 for predicting no change", "least_change_taken_as_resolved": "0.65 eV"}, "hole barrier": {"bar": "missed, with an error in a change of substrate of 0.80 eV, against a bar of 0.40 and 1.71 for predicting no change", "least_change_taken_as_resolved": "0.8 eV"}}, "failed": {"a barrier's change between two metals on one substrate": "an error of 0.44 eV, against a bar of 0.40 and 0.38 for predicting no change", "work of separation": "an error in a change of 1.04 J/m², against a bar of 0.45 and 0.54 for predicting no change"}}, "known_limit": "Against measurements of liquid metals on crystals with a gap, this method's works of separation did worse than predicting no change. They are those of ideal, clean faces, and can be many times the measured ones, above all on diamond, SiC and nitrides. Our DFT code often warns that a k-mesh, which is shifted off Γ, lacks the crystal's symmetry. For 107 bulk crystals with that warning, the HSE06 gaps were within 0.1 eV of VASP's. Its effect on the slabs is untested.", "warnings": ["Nothing tests how far the two crystals would react in time, or whether this interface could be grown. Other faces, endings or oxygen contents can give very different values."], "substrate": {"formula": "ScCl3", "space_group": "R-3", "lattice_lengths_A": [6.348, 6.348, 17.608], "face": "(0001)", "cells_in_the_ending": 1, "outer_planes_before_relaxing": "Cl₃, Sc₂ at 1.4 Å, Cl₃ at 2.8 Å", "on_the_relaxed_bare_face": "each element's outermost atom lies at a depth of 0.0 Å for Cl and 1.4 Å for Sc", "hse06_gap_eV": 5.15, "r2scan_rvv10_gap_without_spin_orbit_coupling_eV": 4.08, "spin_orbit_coupling_included": false, "bare_ionisation_energy_eV": 8.86, "bare_electron_affinity_eV": 3.7}, "film": {"formula": "TaTe2", "space_group": "C2/m", "lattice_lengths_A": [14.91, 3.671, 9.456], "face": "(20-1)", "cells_in_the_ending": 1, "outer_planes_before_relaxing": "Te₂, Te at 0.6 Å, Ta₃ at 2.0 Å", "on_the_relaxed_bare_face": "each element's outermost atom lies at a depth of 0.0 Å for Te and 1.9 Å for Ta", "note": "The lattice lengths are the unstrained crystal's, and the bare levels the strained film's.", "bare_work_function_eV": 4.96}, "fit": "3 cells of TaTe₂(20-1) on 3 of ScCl₃(0001), with [132] along [10-10], in 104.7 Å² and 150 atoms; the film is strained by −0.2% and −1.6% in the plane and +0.6% along its normal", "values": {"electron_barrier_eV": 1.16, "hole_barrier_eV": 3.99, "work_of_separation_J_per_m2": 0.23, "shortest_distance_across_A": 3.81, "interface_dipole_eV": 0.1}, "standard_errors": {}, "definitions": {"electron_barrier_eV": "The substrate's conduction edge less the Fermi level.", "hole_barrier_eV": "The Fermi level less the substrate's valence edge.", "work_of_separation_J_per_m2": "The energy to part the interface into two relaxed slabs, with the film still strained.", "shortest_distance_across_A": "The shortest distance between an atom of the substrate and one of the film.", "interface_dipole_eV": "How far joining raises the film's levels against the substrate's, from where a common vacuum level puts them."}, "search": ["the learned potential PET-MAD, with D3's dispersion, relaxed 32 placings, and has a work of separation of 0.29 J/m² for this one", "ScCl₃ ends, before relaxing and in one cell of its face, in Cl₃, Sc₂ at 1.4 Å, Cl₃ at 2.8 Å", "TaTe₂ ends, before relaxing and in one cell of its face, in Te₂, Te at 0.6 Å, Ta₃ at 2.0 Å"], "other_endings": [], "bonding": "shortest distance across 3.81 Å (Te–Cl, the film's atom first); contacts within 1.17 times their covalent radii and 0.7 Å of both atoms' shortest: none", "structure": {"cell_A": [[0.0, 10.995, 0.0], [-9.522, -5.498, 0.0], [0.0, 0.0, 48.0]], "symbols": "Cl Cl Cl Sc Sc Cl Cl Cl Cl Cl Cl Sc Sc Cl Cl Cl Cl Cl Cl Sc Sc Cl Cl Cl Cl Cl Cl Sc Sc Cl Cl Cl Cl Cl Cl Sc Sc Cl Cl Cl Cl Cl Cl Sc Sc Cl Cl Cl Cl Cl Cl Sc Sc Cl Cl Cl Cl Cl Cl Sc Sc Cl Cl Cl Cl Cl Cl Sc Sc Cl Cl Cl Cl Cl Cl Sc Sc Cl Cl Cl Cl Cl Cl Sc Sc Cl Cl Cl Cl Cl Cl Sc Sc Cl Cl Cl Te Te Te Ta Ta Ta Te Te Te Te Te Te Ta Ta Ta Te Te Te Te Te Te Ta Ta Ta Te Te Te Te Te Te Ta Ta Ta Te Te Te Te Te Te Ta Ta Ta Te Te Te Te Te Te Ta Ta Ta Te Te Te", "substrate_atoms": 96, "positions_from_the_learned_potential_A": [[-2.27, 3.67, 6.8], [-2.04, 0.13, 6.8], [-5.22, 1.7, 6.8], [-3.18, 1.83, 8.22], [-6.35, 0.0, 8.21], [-4.09, 3.66, 9.63], [-1.13, 1.71, 9.63], [-4.3, 0.13, 9.63], [-5.43, 1.83, 12.7], [-8.39, 3.78, 12.7], [-5.22, 5.38, 12.7], [-0.0, 11.0, 14.11], [-6.35, 3.67, 14.11], [-7.27, 1.83, 15.52], [-7.48, 5.38, 15.52], [-4.3, 3.79, 15.52], [-2.25, 0.0, 18.57], [-5.22, 1.95, 18.57], [-2.05, 3.54, 18.57], [-6.35, 3.67, 19.98], [-3.17, 1.83, 19.98], [-7.27, 5.5, 21.39], [-4.3, 3.55, 21.39], [-7.47, 1.95, 21.39], [-2.24, 3.65, 24.44], [-2.06, 0.11, 24.45], [-5.23, 1.71, 24.46], [-3.17, 1.83, 25.85], [-6.34, -0.0, 25.86], [-4.08, 3.67, 27.25], [-1.13, 1.69, 27.28], [-4.31, 0.15, 27.31], [-5.44, -1.83, 6.8], [-5.22, 5.63, 6.8], [-8.39, -3.8, 6.8], [-6.35, -3.66, 8.22], [-0.0, 0.0, 8.21], [-7.27, -1.84, 9.63], [-4.31, 7.21, 9.63], [-7.48, 5.63, 9.63], [-8.6, -3.66, 12.7], [-2.05, 3.78, 12.7], [-8.4, -0.12, 12.7], [-3.17, 5.5, 14.11], [-0.0, 3.67, 14.11], [-0.92, 1.83, 15.52], [-1.13, 5.38, 15.52], [-7.47, -1.71, 15.52], [-5.43, 5.5, 18.57], [-8.39, -3.55, 18.57], [-5.22, -1.95, 18.57], [-0.0, 3.67, 19.98], [-6.35, -3.67, 19.98], [-0.92, 5.5, 21.39], [-7.48, -1.95, 21.39], [-1.13, 1.95, 21.39], [-5.42, -1.81, 24.44], [-5.22, 5.61, 24.42], [-8.41, -3.78, 24.43], [-6.35, -3.66, 25.8], [-9.52, -5.5, 25.83], [-7.25, -1.85, 27.27], [-4.29, 7.22, 27.21], [-7.46, 5.62, 27.23], [-8.62, 3.67, 6.8], [-8.39, 0.13, 6.8], [-2.04, 7.2, 6.8], [-0.0, 7.33, 8.22], [-3.18, 5.5, 8.21], [-0.92, 9.16, 9.63], [-7.48, 1.71, 9.63], [-1.13, 5.63, 9.63], [-2.25, 7.33, 12.7], [-5.22, -1.71, 12.7], [-2.05, -0.12, 12.7], [-6.35, -0.0, 14.11], [-3.17, -1.83, 14.11], [-4.09, 7.33, 15.52], [-4.3, -0.12, 15.52], [-1.13, 9.28, 15.52], [-8.6, 0.0, 18.57], [-2.05, 7.45, 18.57], [-8.4, 3.54, 18.57], [-3.17, -1.83, 19.98], [-0.0, 7.33, 19.98], [-4.09, -0.0, 21.39], [-1.13, 9.04, 21.39], [-4.3, 7.45, 21.39], [-8.59, 3.66, 24.44], [-8.38, 0.11, 24.45], [-2.03, 7.21, 24.42], [-9.51, 1.83, 25.83], [-3.16, 5.5, 25.8], [-0.9, 9.16, 27.26], [-7.5, 1.68, 27.3], [-1.13, 5.63, 27.26], [-7.36, 5.49, 41.2], [-7.3, -1.96, 41.15], [-1.01, 5.46, 40.69], [-5.45, 5.84, 39.28], [-8.41, -3.71, 39.21], [-8.18, -0.45, 39.14], [-9.46, 1.77, 37.76], [-6.35, -3.62, 37.28], [-9.44, -1.93, 37.21], [-1.11, 5.49, 34.38], [-7.29, 5.44, 34.42], [-7.35, -1.83, 34.02], [-8.76, 0.17, 32.41], [-8.15, 3.81, 32.41], [-8.08, -3.95, 32.4], [-0.01, 3.57, 30.82], [-0.04, 7.46, 30.64], [-6.27, 7.28, 30.4], [-1.02, 9.15, 41.2], [-0.96, 1.7, 41.15], [-4.18, 3.62, 40.69], [-8.63, 4.01, 39.28], [-2.07, -0.05, 39.21], [-1.83, 3.22, 39.14], [-3.11, 5.44, 37.76], [-9.52, -5.46, 37.28], [-3.09, 1.74, 37.21], [-4.21, 3.7, 34.43], [-0.91, 8.97, 34.19], [-1.02, 1.79, 33.85], [-2.36, 3.97, 32.44], [-2.3, 7.16, 32.41], [-2.0, -0.45, 32.37], [-3.11, 1.79, 30.83], [-3.22, 5.5, 30.41], [-9.44, 5.47, 30.56], [-4.19, 7.32, 41.2], [-4.13, -0.13, 41.15], [-7.35, 1.79, 40.69], [-2.28, 7.67, 39.28], [-5.24, -1.88, 39.21], [-5.01, 1.39, 39.14], [-6.28, 3.61, 37.76], [-3.17, -1.79, 37.28], [-6.27, -0.1, 37.21], [-7.37, 1.83, 34.24], [-4.19, 7.21, 34.4], [-4.24, -0.02, 33.93], [-5.33, 2.26, 32.43], [-5.26, 5.46, 32.41], [-5.1, -2.26, 32.39], [-6.31, -0.02, 30.96], [-6.3, 3.71, 30.38], [-3.17, 9.05, 30.43]], "relaxed_positions_A": [[-2.27, 3.67, 6.8], [-2.04, 0.13, 6.8], [-5.22, 1.7, 6.8], [-3.18, 1.83, 8.22], [-6.35, 0.0, 8.21], [-4.09, 3.66, 9.63], [-1.13, 1.71, 9.63], [-4.3, 0.13, 9.63], [-5.43, 1.83, 12.7], [-8.39, 3.78, 12.7], [-5.22, 5.38, 12.7], [0.0, 11.0, 14.11], [-6.35, 3.67, 14.11], [-7.27, 1.83, 15.52], [-7.48, 5.38, 15.52], [-4.3, 3.79, 15.52], [-2.25, 0.0, 18.57], [-5.22, 1.95, 18.57], [-2.05, 3.54, 18.57], [-6.35, 3.67, 19.98], [-3.17, 1.83, 19.98], [-7.27, 5.5, 21.39], [-4.3, 3.55, 21.39], [-7.47, 1.95, 21.39], [-2.26, 3.67, 24.44], [-2.06, 0.14, 24.45], [-5.23, 1.72, 24.46], [-3.18, 1.85, 25.87], [-6.36, 0.02, 25.89], [-4.1, 3.69, 27.26], [-1.13, 1.72, 27.28], [-4.32, 0.17, 27.31], [-5.44, -1.83, 6.8], [-5.22, 5.63, 6.8], [-8.39, -3.8, 6.8], [-6.35, -3.66, 8.22], [-0.0, 0.0, 8.21], [-7.27, -1.84, 9.63], [-4.31, 7.21, 9.63], [-7.48, 5.63, 9.63], [-8.6, -3.66, 12.7], [-2.05, 3.78, 12.7], [-8.4, -0.12, 12.7], [-3.17, 5.5, 14.11], [0.0, 3.67, 14.11], [-0.92, 1.83, 15.52], [-1.13, 5.38, 15.52], [-7.47, -1.71, 15.52], [-5.43, 5.5, 18.57], [-8.39, -3.55, 18.57], [-5.22, -1.95, 18.57], [0.0, 3.67, 19.98], [-6.35, -3.67, 19.98], [-0.92, 5.5, 21.39], [-7.48, -1.95, 21.39], [-1.13, 1.95, 21.39], [-5.44, -1.79, 24.44], [-5.22, 5.64, 24.41], [-8.41, -3.76, 24.42], [-6.36, -3.64, 25.82], [-9.53, -5.48, 25.84], [-7.26, -1.83, 27.28], [-4.31, 7.24, 27.22], [-7.47, 5.63, 27.22], [-8.62, 3.67, 6.8], [-8.39, 0.13, 6.8], [-2.04, 7.2, 6.8], [-0.0, 7.33, 8.22], [-3.18, 5.5, 8.21], [-0.92, 9.16, 9.63], [-7.48, 1.71, 9.63], [-1.13, 5.63, 9.63], [-2.25, 7.33, 12.7], [-5.22, -1.71, 12.7], [-2.05, -0.12, 12.7], [-6.35, 0.0, 14.11], [-3.17, -1.83, 14.11], [-4.09, 7.33, 15.52], [-4.3, -0.12, 15.52], [-1.13, 9.28, 15.52], [-8.6, 0.0, 18.57], [-2.05, 7.45, 18.57], [-8.4, 3.54, 18.57], [-3.17, -1.83, 19.98], [0.0, 7.33, 19.98], [-4.09, -0.0, 21.39], [-1.13, 9.04, 21.39], [-4.3, 7.45, 21.39], [-8.61, 3.68, 24.44], [-8.39, 0.14, 24.46], [-2.04, 7.21, 24.42], [-9.53, 1.85, 25.85], [-3.18, 5.51, 25.83], [-0.93, 9.18, 27.25], [-7.51, 1.72, 27.3], [-1.15, 5.65, 27.27], [-7.33, 5.35, 41.36], [-7.27, -2.1, 41.31], [-0.97, 5.32, 40.85], [-5.42, 5.71, 39.44], [-8.38, -3.85, 39.37], [-8.14, -0.58, 39.3], [-9.42, 1.64, 37.92], [-6.31, -3.76, 37.44], [-9.4, -2.06, 37.37], [-1.1, 5.53, 34.48], [-7.32, 5.45, 34.52], [-7.41, -1.84, 34.05], [-8.64, 0.32, 32.58], [-8.17, 3.8, 32.51], [-8.19, -4.02, 32.5], [0.02, 3.65, 31.0], [-0.08, 7.45, 30.73], [-6.31, 7.28, 30.53], [-0.98, 9.02, 41.36], [-0.92, 1.57, 41.31], [-4.14, 3.49, 40.85], [-8.59, 3.88, 39.44], [-2.03, -0.18, 39.37], [-1.8, 3.09, 39.3], [-3.07, 5.3, 37.92], [-9.48, -5.59, 37.44], [-3.05, 1.6, 37.37], [-4.24, 3.7, 34.52], [-0.95, 9.0, 34.29], [-1.07, 1.81, 33.97], [-2.34, 4.01, 32.57], [-2.38, 7.17, 32.52], [-1.88, -0.4, 32.4], [-3.13, 1.8, 30.98], [-3.24, 5.49, 30.5], [-9.42, 5.46, 30.53], [-4.15, 7.19, 41.36], [-4.09, -0.26, 41.31], [-7.32, 1.66, 40.85], [-2.24, 7.54, 39.44], [-5.2, -2.02, 39.37], [-4.97, 1.25, 39.3], [-6.24, 3.47, 37.92], [-3.14, -1.92, 37.44], [-6.23, -0.23, 37.37], [-7.38, 1.87, 34.47], [-4.23, 7.24, 34.52], [-4.21, -0.01, 33.98], [-5.45, 2.22, 32.55], [-5.27, 5.48, 32.53], [-5.09, -2.23, 32.5], [-6.33, -0.0, 31.0], [-6.3, 3.72, 30.49], [-3.19, 9.08, 30.52]], "largest_force_eV_per_A": 0.079}, "run_times": ["structure search with the learned potential PET-MAD and D3 (150 atoms): 247 s on 16 vCPUs (AMD EPYC).", "r²SCAN+rVV10 potentials and edges of a bulk crystal in our DFT code (8 atoms): 7 s on 16 vCPUs (AMD EPYC).", "HSE06 band edges of a bulk crystal in our DFT code (8 atoms): 12 s on 16 vCPUs (AMD EPYC).", "r²SCAN+rVV10 relaxation of a slab in our DFT code, 3 runs (54 to 150 atoms): 25 to 758 s each on 16 vCPUs (AMD EPYC).", "r²SCAN+rVV10 single point of a slab in our DFT code (150 atoms): 214 s on 60 vCPUs (Intel Xeon).", "r²SCAN+rVV10 single point of a slab in our DFT code, 2 runs (54 to 96 atoms): 57 to 74 s each on 16 vCPUs (AMD EPYC)."]}